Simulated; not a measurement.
{"title": "Electromigration barriers: the Si vacancy in IrSi", "crystal": {"formula": "IrSi", "structure": "MnP type", "space group": "Pnma (62)", "r²SCAN conventional cell's edges in Å, and its angles": [5.542, 3.253, 6.27, 90.0, 90.0, 90.0]}, "method": "Plane-wave PAW DFT in our DFT code, in a periodic cell of 96 sites, at the perfect crystal's lattice at 0 K, with no spin–orbit coupling or zero-point energy. The learned potential PET-MAD proposed the starting structures, and gives none of the values. Structures and vibrations are r²SCAN's, without spin, with 0.25 eV of Gaussian smearing and k-points about 0.21 Å⁻¹ apart. Energies are single points on an interpolated mesh that is three times as fine, extrapolated from 0.15 eV of smearing to none, each with a search for lower electronic and magnetic states at 0.32 Å⁻¹. PBEsol and RPBE take those structures, scaled to their own volumes of the crystal. The smooth cutoff's middle is 570 eV in r²SCAN and 360 eV in the others. Each energy is corrected to zero pressure, by r²SCAN's stress and bulk modulus. The vibrations of the saddle of hop 3 and the saddle of hop 5 were run separately, in 49 minutes on an H100, and aren't among its listed runs.", "lab_check": "This method missed its lab check. The main method differed from the measured values of 12 energies of vacancies' formation and migration by 12% on average; 5 elements' activation energies of self-diffusion by 3% on average; 5 elements' diffusion coefficients at high temperatures by a factor of 6.9 on average (all too low); 7 tracers' activation energies in compounds by 27% on average (5 too high); and 4 tracers' diffusion coefficients in compounds by a factor of 110 on average (all too low). Those are in Al, Co, Cu, Mo, MoSi2, Ni2Si, Ni3Al, NiAl, TiAl and W, and we found no firm value for Ru, Rh or Ir. Only the compounds' tracers were outside our limits. Compounds were taken as exactly stoichiometric, though a slight excess of one element can move their energies by more than these misses.", "our_tests": "In r²SCAN, in five or six crystals of high symmetry, cells of over twice the size moved 24 single defects' formation energies by 2% on average (0.13 eV at most), and 10 vacancies' barriers by 2% (0.08 eV). One of those cells' 9 searches for an interstitial missed its lowest form, by 0.2 eV. Denser k-points moved such energies by under 1% on average, and prefactors by up to threefold. A second search, on another potential, repeated 20 of 20 defects' barriers, and VASP's single points differed on 13 by under 1% on average (0.04 eV at most). A search can still miss a lower form or route. ", "about": "As this defect travels it carries 1 Si atom the other way. A migration barrier is the highest saddle of the lowest route found on which the defect advances without end, over the lowest form that has the same atoms, which needn't lie on that route. How much it carries depends on its number too, so the activation energy adds its formation energy, with atoms taken from or given to the bulk. That is an effective energy at 300 °C, with the chemical potentials that the bulk's single defects set at the exact composition. Rates are from classical harmonic transition-state theory, with the forms in equilibrium with each other, and are poor for barriers under about 0.15 eV. All methods use r²SCAN's vibrations of all the free atoms, in which any mode under 0.7 THz counts as that, but for a saddle's unstable one. Diffusion is that of a walk on the listed hops. A hop with no prefactor of its own takes that of r²SCAN's limiting one, and a form with no vibrations of its own takes the entropy of r²SCAN's lowest. The walk's count of parallel paths can be threefold off. The temperatures stand for a working chip, an accelerated test and the hottest step in making its wiring, at zero pressure. The current's force isn't calculated here. Lengths are in Å, volumes in Å³, charges in e and moments in μB. Bader charges are rough, and are left out where the program found their basins unstable.", "search": {"about": "The potential tried hops of near atoms of either element into an empty site, and of two in a chain where one alone fell back. The defect had to stay within about 5 Å across, with at most three further misplaced atoms or empty sites. It sought no saddle over 7 eV. r²SCAN screened the likely hops by single points, and refined the lowest routes by climbing-image elastic bands.", "on the potential": {"forms": 43, "elastic bands": 99}, "in r²SCAN": {"single points": 15, "relaxations": 6, "elastic bands": 8}}, "supercell": [[0.0, -9.7603, 6.2696], [0.0, 9.7603, 6.2696], [-11.0834, 0.0, -6.2696]], "perfect crystal, in r²SCAN": {"Si": {"mean Bader charge": 1.32, "mean Bader volume": 8.9}, "Ir": {"mean Bader charge": -1.32, "mean Bader volume": 19.3}}, "forms, with energies over each method's lowest": [{"form": 1, "energy, eV": {"r²SCAN": 0.0, "PBEsol": 0.0, "RPBE": 0.0}, "in r²SCAN": {"parts": [{"part": "Si vacancy", "neighbours": {"Ir": "2 at 2.42, 1 at 2.49, 1 at 2.58, 2 at 2.63", "Si": "2 at 2.57"}, "neighbours in the perfect cell": {"Ir": "2 at 2.40, 2 at 2.45, 2 at 2.56", "Si": "2 at 2.71"}, "neighbours' mean Bader charges": {"Ir": -1.25, "Si": 1.28}}], "structure": {"elements, in order": "Si47Ir48", "positions": [[-1.0309, -0.847, 2.7726], [-1.8248, -2.4399, 5.8459], [-3.8045, -0.8452, 0.36], [-4.5791, 7.3197, 3.581], [-1.02, -0.8228, 9.0088], [-1.7559, 7.32, 5.8768], [-3.7885, -0.834, 6.6871], [-4.5557, 0.7102, 3.5477], [-1.0049, 2.4103, 2.7131], [-1.7398, 0.8137, 5.8969], [-3.7694, 2.3914, 0.4231], [-4.5111, -8.8872, 3.5054], [-1.0048, 2.4695, 8.9833], [-1.7688, 0.8224, -0.411], [-3.7694, 2.4892, 6.6914], [-4.511, 4.007, 3.505], [-1.0192, -4.0571, 9.0091], [-1.768, 4.0573, 5.8587], [-3.7877, -4.0459, 6.6857], [-4.5559, -5.5906, 3.5484], [-1.0303, -4.0334, 2.7726], [-1.7393, -5.6941, 5.8969], [-3.8039, 5.7244, 6.6296], [-10.0823, 4.0674, -2.7271], [-6.4949, -3.9354, 2.807], [-7.2808, 4.1015, -0.4192], [-9.3154, -4.0539, 0.3688], [-10.0981, -2.4396, 3.504], [-6.4942, -0.946, 2.807], [-7.2888, -2.4401, 5.8983], [-9.3154, -0.8263, 0.3681], [-10.0763, 0.8002, -2.7463], [-6.5478, -7.255, 2.7256], [-7.3078, 0.8388, -0.3799], [-9.3186, -7.3102, 0.4205], [-10.0818, 0.8127, 3.5418], [-6.547, 2.3756, 2.7236], [-7.281, 0.7791, 5.8508], [-9.3183, 2.43, 0.4205], [-10.0763, 4.0793, 3.524], [-6.5251, 5.6587, 2.7197], [-7.3077, -5.72, -0.3793], [-9.3126, 5.7032, 0.391], [-10.0326, -2.4401, -2.7365], [-6.5235, 8.9815, 2.7174], [-7.2959, -2.4402, -0.4741], [-9.3127, -0.8229, 6.6606], [-11.0399, 7.3203, 1.2879], [-5.5954, -0.8754, 5.0501], [-2.7447, -2.4404, 1.8025], [-2.7956, -0.715, 4.4771], [-11.0918, -2.4398, 1.2721], [-5.5545, -0.6912, -1.3247], [-2.7741, -2.4406, 8.1458], [-2.7857, 8.9546, 4.4285], [-11.0771, 0.7436, -4.9848], [-5.544, 2.4223, 4.9853], [-2.765, 0.6935, 1.8539], [-2.7772, 2.3841, 4.4112], [-11.0746, 0.793, 1.2983], [-5.5443, 2.4566, -1.2825], [-2.7616, 0.8195, 8.1153], [-2.7775, -7.2644, 4.412], [-11.0743, -5.6733, 1.2985], [-5.5546, 5.5702, 4.9457], [-2.7612, 4.0621, 1.8456], [-2.7857, 5.6851, 4.4287], [-11.0767, 4.1361, 1.285], [-5.5951, -4.0033, 5.0491], [-2.7647, 4.1859, 8.1239], [-2.7952, -4.1653, 4.4769], [-5.5425, -5.5583, 1.3112], [-0.0166, 5.7051, 4.9773], [-8.3047, -5.6316, 1.8533], [-8.3427, -4.0287, 4.4143], [-5.55, -2.4412, 1.1634], [-0.0165, -0.824, 11.2467], [-8.3077, -2.4401, 1.8205], [-8.3423, -0.851, 4.4142], [-5.5275, 0.8822, 7.5604], [-0.0016, 2.4157, 4.989], [-8.2999, -8.9558, 1.8248], [-8.3166, 2.4568, -1.8527], [-5.5427, 0.6768, 1.3106], [-0.0018, -7.2972, 4.9892], [-8.3047, 0.7514, 1.8524], [-8.3164, 2.4229, 4.4165], [-5.5271, 4.0025, 1.2902], [-0.0007, -4.0364, 4.9809], [-8.2997, 4.0759, 1.825], [-8.3081, -4.1233, -1.8667], [-5.5267, -2.4421, 7.586], [-0.0008, -0.8438, 4.9806], [-8.2758, 7.3201, 1.8583], [-8.3077, -0.7576, -1.8676]]}}}, {"form": 2, "energy, eV": {"r²SCAN": 0.88, "PBEsol": 0.92, "RPBE": 0.84}, "in r²SCAN": {"parts": ["Si vacancy"], "other atoms far off any site, with that distance": [["Si", 1.76]]}}, {"form": 3, "energy, eV": {"r²SCAN": 0.96, "PBEsol": 0.86, "RPBE": 0.89}, "in r²SCAN": {"parts": ["Ir vacancy", "Ir on Si's site"], "the parts' distances from each other, from an antisite's lattice site": [2.46], "other atoms far off any site, with that distance": [["Ir", 0.78]]}}, {"form": 4, "energy, eV": {"r²SCAN": 1.0, "PBEsol": 0.89, "RPBE": 0.94}, "in r²SCAN": {"parts": ["Ir vacancy", "Ir on Si's site"], "the parts' distances from each other, from an antisite's lattice site": [2.46]}}, {"form": 5, "energy, eV": {"r²SCAN": 1.37, "PBEsol": 1.43, "RPBE": 1.32}, "in r²SCAN": {"parts": ["Si vacancy"], "other atoms far off any site, with that distance": [["Si", 1.51]]}}], "hops, with energies likewise": [{"hop": 1, "from form": 4, "to form": 3, "moves": ["Ir goes 0.54 Å"], "saddle, eV": {"r²SCAN": 1.09, "PBEsol": 0.97, "RPBE": 0.99}}, {"hop": 2, "from form": 1, "to form": 2, "moves": ["Si goes 1.67 Å, from Si's site to off the sites"], "saddle, eV": {"r²SCAN": 1.18, "PBEsol": 1.17, "RPBE": 1.08}, "r²SCAN Vineyard prefactor from form 1, THz": 1.5}, {"hop": 3, "from form": 1, "to form": 1, "moves": ["Si goes 2.43 Å, from Si's site to Si's site"], "saddle, eV": {"r²SCAN": 1.2, "PBEsol": 1.15, "RPBE": 1.1}, "r²SCAN Vineyard prefactor from form 1, THz": 1.5}, {"hop": 4, "from form": 1, "to form": 3, "moves": ["Ir goes 1.88 Å, from Ir's site to Si's site"], "saddle, eV": {"r²SCAN": 1.16, "PBEsol": 1.08, "RPBE": 1.06}}, {"hop": 5, "from form": 1, "to form": 5, "moves": ["Si goes 1.5 Å, from Si's site to off the sites"], "saddle, eV": {"r²SCAN": 1.42, "PBEsol": 1.46, "RPBE": 1.35}, "r²SCAN Vineyard prefactor from form 1, THz": 0.34}, {"hop": 6, "from form": 5, "to form": 1, "moves": ["Si goes 2.44 Å, from off the sites to Si's site"], "saddle, eV": {"r²SCAN": 1.5, "PBEsol": 1.52, "RPBE": 1.42}, "r²SCAN Vineyard prefactor from form 1, THz": 0.087}], "directions": {"along a": {"the hops in one period of r²SCAN's route, each in some orientation and sense": [6, 3, 5, 6, 3, 5], "limiting hop": {"r²SCAN": 6, "PBEsol": 6, "RPBE": 6}, "migration barrier, eV": {"r²SCAN": 1.5, "PBEsol": 1.52, "RPBE": 1.42, "spread": "0.11 eV, or 7% of their mean size"}, "r²SCAN migration volume": 3.1, "rates": {"r²SCAN unstable mode, i THz": 2.3, "r²SCAN Vineyard prefactor from form 1, in the fixed cell, THz": 0.087, "doubt": "This prefactor is under a hundredth of our hops' median, as the saddle stiffens the fixed cell's vibrations. We haven't tested whether the harmonic approximation holds there, so these rates may be far off.", "modes too soft to be harmonic, which count as 0.7 THz, with a slightly unstable one negative": [0.7], "prefactor with thermal expansion, as used, THz": 0.33, "log10 of the passages over one such saddle each way, per second, over the number of defects in the lowest form": {"100 °C": {"r²SCAN": -8.8, "PBEsol": -9.0, "RPBE": -7.6, "spread": 1.4}, "300 °C": {"r²SCAN": -1.7, "PBEsol": -1.9, "RPBE": -0.9, "spread": 1.0}, "400 °C": {"r²SCAN": 0.3, "PBEsol": 0.1, "RPBE": 0.9, "spread": 0.8}}}, "log10 of the defect's own diffusion coefficient at 300 °C, in cm²/s": {"r²SCAN": -16.5, "PBEsol": -16.7, "RPBE": -15.8}, "limiting saddle, in r²SCAN": {"moving atoms": [{"element": "Si", "off the straight line": 0.15, "neighbours": {"Ir": "1 at 2.30, 1 at 2.34, 1 at 2.44, 1 at 2.47, 1 at 2.49, 1 at 2.86", "Si": "2 at 2.44"}, "Bader charge": 1.45, "Bader volume": 8.7}], "structure": {"elements, in order": "Si47Ir48", "positions": [[-0.9931, -0.7963, 2.6879], [-1.7733, -2.4764, 5.8024], [-4.5792, -2.5739, 3.7787], [-4.4888, 7.3541, 3.476], [-1.0089, -0.8215, 8.9255], [-1.8369, 7.4354, 5.9569], [-3.7287, -0.7747, 6.6376], [-4.21, -0.6088, 2.3881], [-1.005, 2.492, 2.7987], [-1.8111, 0.8763, 5.8014], [-3.8006, 2.4422, 0.3483], [-4.5064, -8.9877, 3.4994], [-1.003, 2.4608, 9.0162], [-1.7936, 0.7143, -0.354], [-3.8209, 2.4517, 6.6516], [-4.5836, 4.045, 3.5774], [-1.0125, -4.0813, 9.029], [-1.7408, 4.1511, 5.8836], [-3.8098, -4.1428, 6.6748], [-4.5172, -5.7774, 3.4853], [-1.0087, -4.0858, 2.7694], [-1.751, -5.7654, 5.8931], [-3.7801, 5.7598, 6.6645], [-10.0512, 4.0905, -2.7138], [-6.5761, -4.0917, 2.7861], [-7.3539, 4.0083, -0.3817], [-9.2967, -4.0614, 0.3831], [-10.0735, -2.4385, 3.5108], [-6.6211, -0.7446, 2.7081], [-7.2373, -2.386, 5.8166], [-9.3728, -0.8092, 0.41], [-10.0831, 0.8208, -2.7313], [-6.5298, -7.3386, 2.6701], [-7.28, 0.7814, -0.3851], [-9.2975, -7.3129, 0.3998], [-10.1115, 0.8057, 3.5035], [-6.5381, 2.4109, 2.8443], [-7.3021, 0.7894, 5.8909], [-9.3233, 2.4356, 0.3807], [-10.055, 4.0461, 3.5528], [-6.5286, 5.7176, 2.6903], [-7.2732, -5.682, -0.4507], [-9.2897, 5.6974, 0.4145], [-10.093, -2.4395, -2.7328], [-6.5997, 8.941, 2.7835], [-7.2693, -2.4189, -0.3477], [-9.3488, -0.8109, 6.6632], [-11.0747, 7.2671, 1.2994], [-5.535, -0.6668, 4.9242], [-2.7363, -2.5018, 1.9301], [-2.7819, -0.8061, 4.3925], [-11.0829, -2.5156, 1.2622], [-5.5702, -0.8342, -1.3326], [-2.7659, -2.5229, 8.0358], [-2.7564, 8.9308, 4.3082], [-11.0504, 0.9049, -4.9685], [-5.6194, 2.4024, 5.0709], [-2.6775, 1.0164, 1.8289], [-2.8012, 2.6305, 4.4802], [-11.0931, 0.8684, 1.2583], [-5.5603, 2.3831, -1.3236], [-2.751, 0.9027, 8.0744], [-2.7809, -7.4275, 4.42], [-11.0548, -5.6957, 1.2948], [-5.5513, 5.8269, 4.9755], [-2.7566, 4.0406, 1.8763], [-2.7828, 5.8104, 4.4319], [-11.0598, 4.0889, 1.2899], [-5.5726, -4.3, 5.0462], [-2.7509, 4.0568, 8.1079], [-2.7901, -4.1823, 4.4425], [-5.528, -5.6053, 1.2704], [-0.0055, 5.7426, 4.9921], [-8.2914, -5.6764, 1.8406], [-8.3124, -4.0508, 4.4435], [-5.4976, -2.5088, 1.4248], [-0.0156, -0.8295, 11.2437], [-8.3009, -2.4185, 1.8504], [-8.3372, -0.7872, 4.4092], [-5.5184, 0.7099, 7.5458], [-0.0033, 2.4578, 4.9832], [-8.2956, -8.9668, 1.8538], [-8.3169, 2.3789, -1.8605], [-5.5276, 0.9891, 1.3008], [-0.0215, -7.3586, 4.9877], [-8.3199, 0.8239, 1.8341], [-8.3514, 2.3969, 4.4305], [-5.5436, 3.9779, 1.3203], [-0.0073, -4.096, 4.9793], [-8.2992, 4.0266, 1.8639], [-8.313, -4.0014, -1.8588], [-5.5168, -2.3449, 7.5069], [-0.0442, -0.7982, 4.9773], [-8.2979, 7.351, 1.8349], [-8.3674, -0.831, -1.821]]}}}, "along b": {"the hops in one period of r²SCAN's route, each in some orientation and sense": [2, 2], "limiting hop": {"r²SCAN": 2, "PBEsol": 3, "RPBE": 2}, "migration barrier, eV": {"r²SCAN": 1.18, "PBEsol": 1.15, "RPBE": 1.08, "spread": "0.10 eV, or 9% of their mean size"}, "r²SCAN migration volume": 2.5, "rates": {"r²SCAN unstable mode, i THz": 5.4, "r²SCAN Vineyard prefactor from form 1, in the fixed cell, THz": 1.5, "modes too soft to be harmonic, which count as 0.7 THz, with a slightly unstable one negative": [0.7], "prefactor with thermal expansion, as used, THz": 4.4, "prefactor in a method with another limiting hop or lowest form, from r²SCAN's vibrations of those, with thermal expansion, as used, THz": {"PBEsol": 2.6}, "log10 of the passages over one such saddle each way, per second, over the number of defects in the lowest form": {"100 °C": {"r²SCAN": -3.3, "PBEsol": -3.1, "RPBE": -1.9, "spread": 1.4}, "300 °C": {"r²SCAN": 2.3, "PBEsol": 2.3, "RPBE": 3.1, "spread": 0.8}, "400 °C": {"r²SCAN": 3.8, "PBEsol": 3.8, "RPBE": 4.6, "spread": 0.8}}}, "log10 of the defect's own diffusion coefficient at 300 °C, in cm²/s": {"r²SCAN": -12.9, "PBEsol": -12.8, "RPBE": -12.0}, "limiting saddle, in r²SCAN": {"moving atoms": [{"element": "Si", "off the straight line": 0.06, "neighbours": {"Ir": "1 at 2.31, 1 at 2.33, 2 at 2.37", "Si": "1 at 2.40"}, "Bader charge": 1.45, "Bader volume": 9.3}], "structure": {"elements, in order": "Si47Ir48", "positions": [[-0.9427, -0.8108, 2.7386], [-1.79, -2.4853, 5.8785], [-3.7801, -0.77, 0.2869], [-4.5601, 7.3107, 3.567], [-0.9802, -0.8257, 8.9558], [-1.7619, 7.3298, 5.8768], [-3.7576, -0.8353, 6.6583], [-4.4654, -0.1657, 3.0987], [-1.0181, 2.4434, 2.7788], [-1.7513, 0.8335, 5.8738], [-3.7742, 2.4018, 0.3576], [-4.5167, -8.9122, 3.4956], [-1.0218, 2.4783, 9.0082], [-1.7209, 0.8414, -0.4562], [-3.8026, 2.4375, 6.6985], [-4.5354, 3.9401, 3.5478], [-1.0523, -4.1016, 9.0303], [-1.7936, 4.0633, 5.9037], [-3.8069, -4.074, 6.7257], [-4.5664, -5.5865, 3.5582], [-1.0843, -4.0488, 2.7496], [-1.7644, -5.6871, 5.908], [-3.7588, 5.7716, 6.7226], [-10.0619, 4.0762, -2.7505], [-6.4789, -3.9064, 2.8216], [-7.255, 4.1061, -0.4078], [-9.3125, -4.1049, 0.3379], [-10.115, -2.4805, 3.5221], [-6.7327, -0.8603, 2.7183], [-7.2962, -2.4221, 5.8926], [-9.3101, -0.8277, 0.4371], [-10.0483, 0.8151, -2.7063], [-6.495, -7.2752, 2.6697], [-7.354, 0.8458, -0.443], [-9.3021, -7.3017, 0.4014], [-10.1118, 0.8371, 3.5548], [-6.5152, 2.3281, 2.81], [-7.2873, 0.7722, 5.857], [-9.3106, 2.4752, 0.3604], [-10.0637, 4.0855, 3.4938], [-6.4776, 5.647, 2.6864], [-7.2536, -5.7255, -0.3911], [-9.3123, 5.6854, 0.3922], [-10.0517, -2.4683, -2.7381], [-6.5834, 8.9528, 2.7554], [-7.2803, -2.4874, -0.4322], [-9.3458, -0.8146, 6.7048], [-11.0676, 7.2617, 1.2927], [-5.5949, -0.8461, 5.0174], [-2.7772, -2.2485, 1.8063], [-2.7296, -0.8073, 4.4886], [-11.0872, -2.5362, 1.2834], [-5.5508, -0.7345, -1.3434], [-2.7716, -2.4505, 8.1476], [-2.7622, 8.955, 4.3948], [-11.0595, 0.88, -4.9845], [-5.6021, 2.3787, 5.0721], [-2.7282, 0.797, 1.8048], [-2.7868, 2.4768, 4.4768], [-11.0737, 0.8783, 1.2912], [-5.5522, 2.4547, -1.3268], [-2.7534, 0.8132, 8.1201], [-2.7876, -7.2608, 4.4128], [-11.0715, -5.7014, 1.2974], [-5.5274, 5.5979, 4.9568], [-2.7709, 3.989, 1.8731], [-2.7919, 5.6813, 4.4595], [-11.0782, 4.1019, 1.2829], [-5.5979, -3.9943, 5.0784], [-2.7793, 4.0849, 8.1444], [-2.804, -4.1523, 4.4779], [-5.5302, -5.4973, 1.3324], [-0.0229, 5.6608, 4.9875], [-8.2817, -5.6565, 1.8295], [-8.3341, -4.0407, 4.4212], [-5.558, -2.3273, 1.2252], [-0.0121, -0.8463, 11.2526], [-8.3303, -2.53, 1.8335], [-8.3757, -0.8405, 4.4287], [-5.5213, 0.7391, 7.546], [0.0039, 2.4511, 4.9862], [-8.2933, -8.9353, 1.8504], [-8.3077, 2.525, -1.8825], [-5.5537, 0.7676, 1.2191], [-0.0129, -7.2384, 4.9848], [-8.3246, 0.8747, 1.8498], [-8.3372, 2.4358, 4.4264], [-5.5261, 3.8872, 1.3077], [-0.0034, -4.0704, 4.973], [-8.2837, 4.0531, 1.822], [-8.2929, -4.1351, -1.8819], [-5.5241, -2.3642, 7.5677], [0.0256, -0.8587, 4.9988], [-8.2923, 7.3048, 1.8528], [-8.3056, -0.8494, -1.8274]]}}}, "along c": {"the hops in one period of r²SCAN's route, each in some orientation and sense": [6, 5, 6, 5], "limiting hop": {"r²SCAN": 6, "PBEsol": 6, "RPBE": 6}, "energies and rates": "the same as along a", "log10 of the defect's own diffusion coefficient at 300 °C, in cm²/s": {"r²SCAN": -16.4, "PBEsol": -16.6, "RPBE": -15.7}}}, "for reference, copper's vacancy, calculated alike": {"migration barrier, eV": {"r²SCAN": 0.81, "PBEsol": 0.82, "RPBE": 0.69}}, "doubts": ["Some of these results are doubtful; see the notes after them."], "notes_on_the_results": {"doubts": ["The crystal distorts easily: one vacancy or antisite can shift half of the bulk cell's atoms by about 0.05 Å or more, so its defects' energies and entropies may depend on the cell more than most crystals' do."]}, "run_times": ["r²SCAN relaxation of the crystal, and its stresses in each functional, in our DFT code (8 atoms): 102 s on 16 vCPUs (AMD EPYC).", "r²SCAN relaxation in our DFT code, 4 runs (95 to 96 atoms): 24 to 230 s each on 16 vCPUs (AMD EPYC).", "r²SCAN single point, with a search for lower electronic states, in our DFT code (96 atoms): 620 s on 16 vCPUs (AMD EPYC).", "PBEsol single point, with a search for lower electronic states, in our DFT code, 11 runs (95 to 96 atoms): 12 to 20 s each on one H200.", "RPBE single point, with a search for lower electronic states, in our DFT code, 12 runs (95 to 96 atoms): 13 to 25 s each on one H200.", "r²SCAN vibrations in our DFT code, 5 runs (95 to 96 atoms): 27 to 1,311 s each on one H200.", "search for forms and paths on a learned potential (95 atoms): 1,075 s on 16 vCPUs (Intel Xeon).", "r²SCAN single points on proposed structures in our DFT code, 3 runs (95 atoms): 239 to 504 s each on 16 vCPUs (AMD EPYC).", "r²SCAN relaxation in our DFT code, 3 runs (95 atoms): 11 to 15 s each on one H200.", "r²SCAN climbing-image elastic band in our DFT code, 5 runs (95 atoms): 807 to 1,867 s each on 16 vCPUs (AMD EPYC).", "r²SCAN climbing-image elastic band in our DFT code, 3 runs (95 atoms): 38 to 45 s each on one H200.", "r²SCAN single point, with a search for lower electronic states, in our DFT code, 9 runs (95 atoms): 53 to 66 s each on one H200.", "PBEsol single point, with a search for lower electronic states, in our DFT code (95 atoms): 18 s on one H100.", "r²SCAN single point, with a search for lower electronic states, in our DFT code, 2 runs (95 atoms): 60 to 70 s each on one H100."]}